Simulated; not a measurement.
{"film": "amorphous InGaZnO₄ of low density (4.75 g/cm³)", "defect": "one added F", "series": "Added F atoms in amorphous InGaZnO₄ of low density (4.75 g/cm³), from site to site", "method": "Plane-wave PAW DFT in our DFT code, at the one k-point (¼, ¼, ¼) and at the film's own fixed lattice. r²SCAN found the structures, with the middle of a smooth cutoff at 330 eV in the searches and then at 540 eV. HSE06, DD-PBE0 and HISS are single points at those structures, at 510 eV. DD-PBE0 has 1/ε∞ = 0.337 of exact exchange, by the film's calculated ε∞, and HISS is a double range-separated hybrid. An even number of electrons was relaxed without spin, and then tested for a lower magnetic state in r²SCAN, but not in the hybrids. \"HSE06, relaxed\" is no single point, but has each structure converged again in HSE06. At each charge DFT relaxed starting structures about the site. Where a first round of those gave a form of the wanted sort, with an even number of electrons, a learned potential proposed more. The lowest form of that sort was taken, which needn't be the lowest in the cell. Where hops were searched, it then settled, step by step, into any lower minimum that it reaches with its charge kept, either over less than 0.2 eV or, if that minimum is no hop away, by a way no higher than its lowest hop. The film wasn't annealed about it. Only the ion F⁻ was searched, between the film's atoms or in the place of an O that it pushes out. The first starts lay within about 3.5 Å of the chosen O, and were followed wherever they relaxed to. A hop moves the defect by over 1.5 Å, or changes which anions are bonded to each other. It keeps its charge all the way, and in r²SCAN has a barrier back of at least 0.15 eV. Ways on which the charge leaves for a band weren't aimed at, and don't count. A move of under 2.5 Å counts only if the ion both loses a metal and gains one. Changing places with an O was hardly searched. A hop may only cross the void that it's in, and leaving that can take several times as much, so the lowest doesn't show how mobile it is. A hop's barrier is r²SCAN's highest saddle over the start, with no zero-point energy or correction for images. Where it has several, those within 0.1 eV of that one were tested too, and some lower ones, as where its prefactor is large. Its rate adds the waiting time over any of them that lengthens the wait by a quarter or more in some method. An untested one may still be the slowest. A rate is along that one way, and counts no time in any minimum but the start. A hop's end may fall further. A single hop may be undone, so these aren't the activation energies of diffusion. Climbing-image nudged elastic bands (NEBs) ran towards the likeliest neighbouring minima. A saddle was sought at each hump, and any that converged was relaxed down both sides, until saddles, or NEBs with no hump, joined the two ends, or a few rounds had run. The lowest hops found are given, with each sort of end in turn. Rates are from harmonic transition-state theory with quantum modes and no thermal expansion, times Skodje and Truhlar's tunnelling factor for a parabolic barrier. A prefactor is one saddle's rate divided by exp(−barrier/kT), so it includes the zero-point energy, which the barrier leaves out. Every method's rate has r²SCAN's prefactor, in which any other mode within 15 cm⁻¹ of zero counts as 15. The modes are the whole cell's, at the lower cutoff. Structures and charges are r²SCAN's. A way that was still unjoined after a few rounds of NEBs was dropped, unless those put it under every joined hop, in which case more were run. In, Ga and Zn count as bonded to O, F or N within 2.65, 2.35 and 2.5 Å, and to Cl within 0.35 more. Two anions are bonded within 2.1 Å, or 2.3 with Cl. A metal's count of O leaves out an added O₂. Its bond to O is broken or made if it passes that length by 0.15 Å on both sides.", "film's_making": "The film is modelled by 8 cubic, periodic and stoichiometric cells of 168 atoms, with no surface and no hydrogen of their own. A learned potential cooled each from a melt, at 10 K/ps from 1,900 to 700 K, in a swollen box that it then released, which left it less dense, with wider voids. r²SCAN relaxed the cells to zero pressure, though a cube keeps a shear stress of about 1 GPa, and aged them: it put a vacancy (neutral, and +2) or a proton at each O, or a hydride beside each metal atom, relaxed, undid that and relaxed again, and kept any form that was over 0.04 eV lower with no O–O or metal–metal bond. A wider search can still find lower ones. A sputtered or ALD film isn't made so, and its structure may differ.", "known_errors": "At 14 sites of seven such defects in two compositions, r²SCAN's search was repeated with about twice the starts and paths. Two, of F and Cl in an O's place, found lower starts and hadn't ended. Of the others' 14 lowest barriers, eight stayed within 0.05 eV, and six fell, by 3 to 23%, so a lower hop is often missed. Converged again in cells four times as large, in r²SCAN at the lower cutoff, 13 barriers moved by 0.06 eV (root mean square; 4% of their mean), and one of them by about 20%. Another, which moves 26 atoms, didn't converge there. At the same structures, 94 r²SCAN barriers, none of them O₂'s, differed in VASP by 0.05 eV (root mean square; 4% of their mean), and the oxide ion's by 9%. Against the RPA at the same structures, 131 barriers of F, Cl, N₂ and the oxide ion differed by 8% in r²SCAN, 4% in HSE06, 5% in DD-PBE0 and 14% in HISS (root mean squares, over their mean of 1.3 eV). These defects' prefactors weren't tested, and nor was the harmonic approximation.", "lab_check": "We know of no measured barrier or rate that is surely this defect's, so these values are unchecked.", "cell": {"atoms": "In24 Ga24 Zn24 O96", "side_Å": 13.84, "film's_density_g/cm³": 4.75}, "site": "cell 6, site 84, an O that was chosen at random, apart from its cell's others", "charges": [{"charge": "−1", "start": {"it_is": "a fluoride ion", "its_anions": [{"atom": "F", "its_metals_(and_how_many_O_each_has)": "Zn at 1.96 Å (3 O), Zn at 2.15 Å (4 O), Zn at 2.27 Å (4 O)", "Bader_charge_e": -0.79}]}, "search": "21 relaxations at neighbouring places, 25 NEBs and 24 saddles, some of which may be the same", "hops": [{"hop": "F moves to another place", "its_move_Å": 3.94, "its_metals": {"kept": "none", "lost": "Zn3", "gained": "Ga"}, "saddles_on_the_way": 1, "film's_change": {"furthest_move": "F by 3.94 Å", "move_over_0.5_Å": "1 F, 1 Zn, 1 Ga and 1 O", "bonds_broken": "1 In–O and 1 Ga–O", "bonds_made": "1 Zn–O"}, "saddle": {"its_unstable_mode_moves_most": "O", "its_anions": [{"atom": "F", "its_metals_(and_how_many_O_each_has)": "Ga at 1.89 Å (3 O), Zn at 2.25 Å (3 O)", "Bader_charge_e": -0.77}], "moving_O's_metals": "Zn at 1.83 Å (4 O), In at 2.01 Å (5 O)", "atoms_within_3.5_Å_of_the_moving_O_xyz": "O 0.00 0.00 0.00; Zn -1.82 0.15 -0.15; In 0.21 -1.92 0.57; O -2.07 -1.91 -0.13; O -1.68 0.47 -2.29; Ga -0.09 -0.22 -2.91; O 1.01 2.48 -1.42; O 1.68 -0.32 -2.54; O 3.05 0.54 -0.24; Zn -0.86 2.26 -1.97; O 1.96 -1.81 1.73; Ga 2.36 1.19 -1.79", "imaginary_wavenumber_cm⁻¹": 80}, "end": {"it_is": "a fluoride ion", "its_anions": [{"atom": "F", "its_metals_(and_how_many_O_each_has)": "Ga at 1.76 Å (3 O)", "Bader_charge_e": -0.75}]}, "end_over_the_start_eV": {"r²SCAN": 0.69, "HSE06": 0.53, "DD-PBE0": 0.64, "HISS": 0.66, "HSE06, relaxed": 0.52}, "barrier_eV": {"r²SCAN": 1.22, "HSE06": 1.22, "DD-PBE0": 1.32, "HISS": 1.38, "HSE06, relaxed": 1.22}, "barrier's_range_across_methods": {"eV": 0.16, "percent_of_their_mean": 13}, "zero-point_change_eV": -0.03, "rates": {"100 °C": {"prefactor_THz": 28.0, "log10_of_the_rate_per_second": {"r²SCAN": -3.0, "HSE06": -3.0, "DD-PBE0": -4.4, "HISS": -5.2, "HSE06, relaxed": -3.0}, "range_in_decades": 2.2}, "250 °C": {"prefactor_THz": 26.0, "log10_of_the_rate_per_second": {"r²SCAN": 1.7, "HSE06": 1.7, "DD-PBE0": 0.7, "HISS": 0.1, "HSE06, relaxed": 1.7}, "range_in_decades": 1.6}, "400 °C": {"prefactor_THz": 25.0, "log10_of_the_rate_per_second": {"r²SCAN": 4.3, "HSE06": 4.3, "DD-PBE0": 3.5, "HISS": 3.1, "HSE06, relaxed": 4.3}, "range_in_decades": 1.2}}}, {"hop": "F moves to another place", "its_move_Å": 3.9, "its_metals": {"kept": "none", "lost": "Zn3", "gained": "GaZn"}, "saddles_on_the_way": 1, "film's_change": {"furthest_move": "F by 3.90 Å", "move_over_0.5_Å": "1 F, 2 Zn and 2 O", "bonds_broken": "2 Zn–O", "bonds_made": "1 Zn–O"}, "saddle": {"its_unstable_mode_moves_most": "F", "its_anions": [{"atom": "F", "its_metals_(and_how_many_O_each_has)": "Zn at 1.89 Å (3 O)", "Bader_charge_e": -0.79}], "atoms_within_3.5_Å_of_the_moving_F_xyz": "F 0.00 0.00 0.00; Zn -0.03 1.48 -1.17; Zn -0.72 -1.57 1.87; O -2.31 -0.79 1.11; O 1.24 -1.62 1.96; O -0.13 2.99 0.16; O 1.67 1.65 -2.12; Zn 1.65 0.07 2.74; Ga -2.92 -1.51 -0.49", "imaginary_wavenumber_cm⁻¹": 55}, "end": {"it_is": "a fluoride ion", "its_anions": [{"atom": "F", "its_metals_(and_how_many_O_each_has)": "Zn at 1.95 Å (3 O), Ga at 2.15 Å (4 O)", "Bader_charge_e": -0.8}]}, "end_over_the_start_eV": {"r²SCAN": 1.16, "HSE06": 1.08, "DD-PBE0": 1.14, "HISS": 1.15, "HSE06, relaxed": 1.07}, "barrier_eV": {"r²SCAN": 1.33, "HSE06": 1.25, "DD-PBE0": 1.3, "HISS": 1.3, "HSE06, relaxed": 1.25}, "barrier's_range_across_methods": {"eV": 0.08, "percent_of_their_mean": 6}, "zero-point_change_eV": -0.01, "rates": {"100 °C": {"prefactor_THz": 28.0, "log10_of_the_rate_per_second": {"r²SCAN": -4.5, "HSE06": -3.4, "DD-PBE0": -4.1, "HISS": -4.2, "HSE06, relaxed": -3.4}, "range_in_decades": 1.1}, "250 °C": {"prefactor_THz": 30.0, "log10_of_the_rate_per_second": {"r²SCAN": 0.7, "HSE06": 1.4, "DD-PBE0": 0.9, "HISS": 0.9, "HSE06, relaxed": 1.4}, "range_in_decades": 0.8}, "400 °C": {"prefactor_THz": 30.0, "log10_of_the_rate_per_second": {"r²SCAN": 3.5, "HSE06": 4.1, "DD-PBE0": 3.7, "HISS": 3.7, "HSE06, relaxed": 4.1}, "range_in_decades": 0.6}}}], "barriers_of_the_other_hops_that_were_found,_in_r²SCAN_at_the_lower_cutoff_eV": [1.47, 1.74, 2.56]}], "note_on_the_runs": "A run of rough relaxations has up to four, with the time of all and the steps of the longest.", "run_times": ["rough r²SCAN relaxations of a search, in our DFT code, 6 runs (169 atoms): 232 to 1,087 s each on 4 vCPUs (AMD EPYC, Intel Xeon).", "rough r²SCAN bands, with their saddles and descents, in our DFT code, 25 runs (169 atoms): 888 to 4,296 s each on 4 vCPUs (AMD EPYC, AMD EPYC 9755, Intel Xeon).", "r²SCAN saddle search and single point, in our DFT code, 2 runs (169 atoms): 330 to 460 s each on 8 vCPUs (AMD EPYC 9755).", "single points in HSE06, DD-PBE0, HISS, with the search for lower states, in our DFT code, 4 runs (169 atoms): 46 to 69 s each on one H100.", "HSE06 saddle search and single point, in our DFT code, 2 runs (169 atoms): 36 s each on one H100.", "r²SCAN relaxation and single point, in our DFT code, 2 runs (169 atoms): 395 to 526 s each on 8 vCPUs (AMD EPYC 9755, Intel Xeon).", "HSE06 relaxation and single point, in our DFT code, 2 runs (169 atoms): 24 to 30 s each on one H100.", "the whole cell's rough r²SCAN force constants, by finite differences, in our DFT code, 3 runs (169 atoms): 245 to 292 s each on one H100."]}